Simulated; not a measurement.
{"property": "segregation of a dopant, solute or vacancy to a planar fault", "host": "InN", "host_structure": "wurtzite", "fault": "I2 stacking fault on (0 0 0 1)", "guest": "P on a site of N, neutral", "series": ["Guests on sites of N at the I2 stacking fault on (0 0 0 1) in wurtzite InN"], "definition": "A segregation energy is that of the cell with the guest at a site, less that with it at the reference, 11.1 Å from the fault's middle. A negative one means that the fault binds the guest. The record is for this charge alone, which needn't be the stable one.", "method": "r²SCAN, with plane waves and PAW, in a fixed periodic cell of 192 sites, in which the faults lie 23 Å apart and the guest 12.3 Å from its images. The learned potential PET-MAD, which knows no charge, relaxed 24 starts, with the guest or its neighbours pushed off each site. r²SCAN relaxed every atom, from each ideal site, shaken and without symmetry. The plane waves faded out smoothly about a cutoff of 510 eV, with Gaussian smearing of 0.01 eV, and energies are taken to zero width. The k-mesh was 2×2×1, shifted off Γ. The DFT code's search for lower electronic states ran on each final structure, and included magnetic ones. HSE06 and PBEsol repeated the main sites as single points on r²SCAN's structures, at 480 and 480 eV. The structures were scaled by 0.998 for PBEsol, which brings the pure host to that functional's own volume. There is no spin–orbit coupling, and no vibration or temperature. Neighbours are listed out to 2.64 Å, or to 1.22 times the nearest one's distance if that is more.", "known_errors": "No segregation energy has been checked against a measurement. Wider or longer cells moved ten guests' energies by 0.003 eV (3%) on average, and at most by 0.019. A search with about three times the starts, and harder shakes, changed one of 32 cases drawn at random by over 0.01 eV: an interstitial H, by 0.08. None of those guests had a lone pair.", "segregation_energy_on_the_site_nearest_the_fault's_middle_eV": {"r2SCAN": -0.124, "HSE06": -0.136, "PBEsol": -0.104}, "agreement": "The methods agree on the sign. They span 0.032, or 26% of their mean size.", "sites": [{"height_ang": -0.35, "segregation_energy_eV": {"r2SCAN": -0.124, "HSE06": -0.136, "PBEsol": -0.104}, "r2SCAN": {"without_the_guest": {"stacking": "cubic", "neighbours_ang": "3 In at 2.166, 1 In at 2.174", "bader_charge_e": -1.53}, "neighbours_ang": "3 In at 2.437, 1 In at 2.453", "move_off_the_site_ang": 0.01, "bader_charge_e": -1.07, "gap_on_a_mesh_that_misses_the_band_edges_eV": 1.12}}, {"height_ang": 2.52, "segregation_energy_eV": {"r2SCAN": -0.067, "HSE06": -0.075, "PBEsol": -0.057}, "r2SCAN": {"without_the_guest": {"stacking": "cubic", "neighbours_ang": "3 In at 2.164, 1 In at 2.174", "bader_charge_e": -1.54}, "neighbours_ang": "3 In at 2.437, 1 In at 2.445", "move_off_the_site_ang": 0.02, "bader_charge_e": -1.09, "gap_on_a_mesh_that_misses_the_band_edges_eV": 1.15}}, {"height_ang": -3.22, "segregation_energy_eV": {"r2SCAN": -0.055}, "r2SCAN": {"without_the_guest": {"stacking": "hexagonal", "neighbours_ang": "4 In at 2.165", "bader_charge_e": -1.54}, "neighbours_ang": "3 In at 2.435, 1 In at 2.452", "move_off_the_site_ang": 0.0, "bader_charge_e": -1.08, "gap_on_a_mesh_that_misses_the_band_edges_eV": 1.07}}, {"height_ang": 5.39, "segregation_energy_eV": {"r2SCAN": 0.005}, "r2SCAN": {"without_the_guest": {"stacking": "hexagonal", "neighbours_ang": "3 In at 2.162, 1 In at 2.168", "bader_charge_e": -1.55}, "neighbours_ang": "3 In at 2.435, 1 In at 2.445", "move_off_the_site_ang": 0.01, "bader_charge_e": -1.1, "gap_on_a_mesh_that_misses_the_band_edges_eV": 1.16}}, {"height_ang": -8.95, "segregation_energy_eV": {"r2SCAN": 0.0}, "r2SCAN": {"without_the_guest": {"stacking": "hexagonal", "neighbours_ang": "3 In at 2.163, 1 In at 2.168", "bader_charge_e": -1.55}, "neighbours_ang": "3 In at 2.435, 1 In at 2.449", "move_off_the_site_ang": 0.02, "bader_charge_e": -1.1, "gap_on_a_mesh_that_misses_the_band_edges_eV": 1.08}}, {"height_ang": 11.12, "role": "the reference", "stands_at_eV": 0.0, "r2SCAN": {"without_the_guest": {"stacking": "hexagonal", "neighbours_ang": "3 In at 2.163, 1 In at 2.168", "bader_charge_e": -1.55}, "neighbours_ang": "3 In at 2.435, 1 In at 2.449", "move_off_the_site_ang": 0.02, "bader_charge_e": -1.1, "gap_on_a_mesh_that_misses_the_band_edges_eV": 1.11}}], "change_in_the_fault's_energy_for_each_percent_of_those_sites_mJ_per_m2": {"about": "It's an estimate for dilute guests spread at random, with no segregation. One part sums the energies on the 4 atomic planes of N nearest the fault, and is uncertain by about 0.3, from the reference alone. The other is from the fault's own stress, as each per cent changes the lattice by +0.169%, taken as alike along all axes.", "r2SCAN": -1.7, "its_parts": {"from_the_sites": -3.5, "from_the_lattice": 1.8}}, "relaxation_volume_at_the_reference_from_the_cell's_pressure_r2SCAN_ang3": 15.9, "clean_fault_r2SCAN": {"energy_mJ_per_m2": 83.4, "expansion_along_the_normal_ang": 0.038, "volume_for_each_site_ang3": 15.62}, "perfect_crystal_r2SCAN": {"space_group": "P6_3mc (186)", "unstrained_cell_to_which_the_indices_refer": {"a_ang": 3.548, "b_ang": 3.548, "c_ang": 5.722, "alpha": 90.0, "beta": 90.0, "gamma": 120.0}, "bulk_modulus_at_fixed_shape_and_sites_GPa": 140, "unstrained_gap_eV": 0.08}, "structures_r2SCAN": {"about": "The atoms are those nearest the guest, in Å from it, with z along the fault's normal.", "cell_ang": [[10.643, -6.145, 0.0], [0.0, 12.289, 0.0], [-1.774, -1.024, 22.926]], "at_a_height_of_-0.35_ang": ["P 0.000 0.000 0.000", "In 1.990 1.149 0.809", "In -0.001 -2.298 0.809", "In -1.991 1.149 0.809", "In 0.000 0.000 -2.453", "N 0.000 2.100 -2.936", "N 1.819 -1.050 -2.936", "N -1.819 -1.050 -2.937", "N 1.821 3.141 0.013", "N 3.630 0.006 0.013", "N 1.809 -3.147 0.013", "N -1.821 3.140 0.013", "N -1.810 -3.147 0.013", "N -3.631 0.006 0.013", "N 1.820 1.051 2.967", "N -0.001 -2.103 2.967", "N -1.822 1.051 2.967"], "at_the_reference": ["P 0.000 0.000 0.000", "In -1.989 -1.148 0.810", "In 0.001 2.297 0.809", "In 1.989 -1.147 0.810", "In 0.000 0.000 -2.449", "In 0.001 0.001 3.532", "N -1.817 -1.049 -2.936", "N 1.817 -1.049 -2.935", "N 0.000 2.098 -2.936", "N -1.815 -1.047 2.958", "N 0.000 2.097 2.957", "N 1.816 -1.047 2.957", "N -1.823 -3.137 0.017", "N 1.824 -3.137 0.017", "N -3.629 -0.010 0.017", "N -1.805 3.148 0.017", "N 1.806 3.149 0.017", "N 3.630 -0.010 0.017"]}, "run_times": ["r²SCAN relaxation of the perfect crystal, in the DFT code (4 atoms): 14 s on 8 vCPUs (AMD EPYC).", "r²SCAN relaxation of a fault, with single points of it and of the perfect crystal, in the DFT code (16 atoms): 78 s on 16 vCPUs (AMD EPYC).", "a search of a guest's sites and forms on the learned potential PET-MAD (192 atoms): 123 s on 16 vCPUs (AMD EPYC).", "r²SCAN runs of the wide cell without a guest, in the DFT code, 2 runs (192 atoms): 39 to 160 s each on 16 vCPUs (AMD EPYC, Intel Xeon).", "r²SCAN relaxation and single point of a guest at one site, in the DFT code, 6 runs (192 atoms): 374 to 671 s each on 16 vCPUs (Intel Xeon).", "HSE06 single points on r²SCAN's structures, in the DFT code (192 atoms): 72 s on one H100.", "PBEsol search for the perfect crystal's volume, in the DFT code (4 atoms): 5 s on 8 vCPUs (AMD EPYC).", "PBEsol single points on r²SCAN's structures, in the DFT code, 3 runs (192 atoms): 315 to 790 s each on 16 vCPUs (Intel Xeon)."]}